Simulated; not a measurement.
{"material": "P-3m1 La₂O₃(0001) on C2/c Lu₂SiO₅(10-1)", "family": "junctions of semiconductors and insulators", "design": {"substrate": "Lu2SiO5", "film": "La2O3", "fit": 1}, "method": "One abrupt interface between two stoichiometric slabs in vacuum, at 0 K, with the film strained to the substrate. Indices are on the axes of each space group's standard setting. Each crystal was relaxed beforehand in r²SCAN+rVV10 in VASP. The learned potential PET-MAD ranked its faces and endings, and with D3 chose the arrangement, and but for magnetic metals and some other magnets set the film's thinning and inner displacements and each slab's far face, which DFT holds as they are. r²SCAN+rVV10 in our DFT code (PAW, 480 eV, dipole correction) relaxed up to 6 Å on each side of the interface, and the same atoms of each slab alone, for up to three pairs of endings. The values are those of the pair with the highest work of separation less the cost of its two cuts, which is the potential's less what the bare slabs gain in DFT. Band edges are those of the unstrained bulk crystals in HSE06, plus any spin–orbit shift from r²SCAN in VASP, lined up by the atoms' potentials in each slab's middle, and followed to the interface along any field there.", "check_against_measurements": {"summary": "The valence offsets were compared with published measurements on 103 pairs, whatever face was measured, and the conduction offsets on 40, many of them derived from measured gaps. They were 0.91 and 0.93 eV off (root mean square). Half of the valence offsets were within 0.38 eV, but 19 missed by over 1 eV, and the worst by 3.9 eV. Sorted afterwards, those with a face that is said to be made neutral by a partly filled plane, or with a warning of a field, did no better than predicting no change, and those with a gap of over 6 eV were about 1.2 eV off. The work and the dipole are unchecked. About a fifth of the library was added after this comparison: most of its magnets, ordered alloys and semimetals, every crystal of over 24 atoms, and those with Pr, Nd or a noble gas.", "properties": {"valence offset": {"bar": "missed, with a mean error in a change of 0.92 eV, against a bar of 0.35 and 1.76 for predicting no change", "least_change_taken_as_resolved": "0.95 eV"}, "conduction offset": {"bar": "missed, with a mean error in a change of 0.70 eV, against a bar of 0.35 and 1.42 for predicting no change", "least_change_taken_as_resolved": "0.95 eV"}}}, "known_limit": "Where our DFT code holds a lanthanide's 4f shell in the core, it uses pslibrary's PAW files with an added f projector. That projector was set by agreement with VASP, so a repeat in VASP isn't wholly independent.", "warnings": ["The 4f electrons of Lu are held in the core, as for a trivalent atom, by pslibrary's PAW files with an added f projector that was set by agreement with VASP.", "Only those faces of Lu₂SiO₅ that have small cells were tried, so it may have one of lower energy.", "Nothing tests how far the two crystals would react in time, or whether this interface could be grown. Other faces, endings or oxygen contents can give very different values."], "caution": "Some of these results are doubtful; see the notes after them.", "substrate": {"formula": "Lu2SiO5", "space_group": "C2/c", "lattice_lengths_A": [14.141, 6.564, 10.09], "face": "(10-1)", "cells_in_the_ending": 1, "outer_planes_before_relaxing": "O₄, Lu₂ at 0.4 Å, Si₂O₂ at 1.0 Å, Lu₂O₂ at 1.7 Å", "on_the_relaxed_bare_face": "each element's outermost atom lies at a depth of 0.0 Å for O, 0.7 Å for Lu and 0.9 Å for Si", "hse06_gap_eV": 6.52, "r2scan_rvv10_gap_without_spin_orbit_coupling_eV": 5.37, "spin_orbit_coupling_included": true, "bare_ionisation_energy_eV": 8.35, "bare_electron_affinity_eV": 1.84}, "film": {"formula": "La2O3", "space_group": "P-3m1", "lattice_lengths_A": [3.924, 3.924, 6.077], "face": "(0001)", "cells_in_the_ending": 1, "outer_planes_before_relaxing": "O, La at 0.7 Å, O at 2.1 Å", "on_the_relaxed_bare_face": "each element's outermost atom lies at a depth of 0.0 Å for O and 0.6 Å for La", "note": "The lattice lengths are the unstrained crystal's, and the bare levels the strained film's.", "hse06_gap_eV": 5.27, "r2scan_rvv10_gap_without_spin_orbit_coupling_eV": 4.18, "spin_orbit_coupling_included": true, "bare_ionisation_energy_eV": 6.27, "bare_electron_affinity_eV": 0.99}, "fit": "6 cells of La₂O₃(0001) on 1 of Lu₂SiO₅(10-1), with [1-100] along [010], in 80.4 Å² and 218 atoms; the film is strained by +4.1% and −3.4% in the plane and +0.0% along its normal", "values": {"valence_offset_eV": 0.83, "conduction_offset_eV": -0.41, "work_of_separation_J_per_m2": 1.31, "shortest_distance_across_A": 2.06, "interface_dipole_eV": -1.25, "alignment": "straddling (type I), with the lower conduction edge in La₂O₃ and the higher valence edge in La₂O₃"}, "standard_errors": {}, "definitions": {"valence_offset_eV": "The film's valence edge less the substrate's.", "conduction_offset_eV": "The film's conduction edge less the substrate's.", "work_of_separation_J_per_m2": "The energy to part the interface into two relaxed slabs, with the film still strained.", "shortest_distance_across_A": "The shortest distance between an atom of the substrate and one of the film.", "interface_dipole_eV": "How far joining raises the film's levels against the substrate's, from where a common vacuum level puts them."}, "search": ["the learned potential PET-MAD, with D3's dispersion, relaxed 32 placings, and has a work of separation of 1.44 J/m² for this one", "Lu₂SiO₅ ends, before relaxing and in one cell of its face, in O₄, Lu₂ at 0.4 Å, Si₂O₂ at 1.0 Å, Lu₂O₂ at 1.7 Å", "La₂O₃ ends, before relaxing and in one cell of its face, in O, La at 0.7 Å, O at 2.1 Å"], "other_endings": [], "bonding": "shortest distance across 2.06 Å (O–Lu, the film's atom first); contacts within 1.17 times their covalent radii and 0.7 Å of both atoms' shortest: O–Lu 5.0 per nm² at 2.06–2.28 Å, La–O 9.9 per nm² at 2.53–3.18 Å, La–Si 2.5 per nm² at 3.16–3.22 Å", "structure": {"cell_A": [[6.564, 0.0, 0.0], [0.0, 12.253, 0.0], [0.0, 0.0, 50.4]], "symbols": "O O O O Lu Lu O O Si Si Lu Lu O O O O O O O O Lu Lu Si Si O O Lu Lu O O O O O O O O Lu Lu O O Si Si Lu Lu O O O O O O O O Lu Lu Si Si O O Lu Lu O O O O O O O O Lu Lu O O Si Si Lu Lu O O O O O O O O Lu Lu Si Si O O Lu Lu O O O O O O O O Lu Lu O O Si Si Lu Lu O O O O O O O O Lu Lu Si Si O O Lu Lu O O O O O La O La O O La O La O O La O La O O La O La O O La O La O O La O La O O La O La O O La O La O O La O La O O La O La O O La O La O O La O La O O La O La O O La O La O O La O La O O La O La O O La O La O O La O La O", "substrate_atoms": 128, "positions_from_the_learned_potential_A": [[1.58, 6.61, 6.76], [1.71, 0.48, 6.76], [0.46, 9.15, 6.6], [2.83, 3.03, 6.61], [1.61, 4.59, 7.34], [1.67, 10.71, 7.34], [3.7, 10.24, 7.56], [6.14, 4.11, 7.56], [0.77, 7.82, 7.45], [2.51, 1.69, 7.46], [5.84, 2.13, 8.32], [4.0, 8.26, 8.32], [1.8, 8.42, 8.63], [1.48, 2.29, 8.63], [3.86, 1.16, 8.26], [5.99, 7.29, 8.25], [6.16, 12.23, 8.99], [3.68, 6.1, 8.99], [1.34, 5.07, 9.5], [1.95, 11.19, 9.5], [4.14, 11.43, 9.31], [5.71, 5.31, 9.31], [2.68, 5.7, 10.2], [0.6, 11.82, 10.2], [5.82, 3.16, 10.13], [4.02, 9.29, 10.14], [1.67, 9.03, 10.71], [1.62, 2.9, 10.71], [3.26, 4.39, 10.96], [0.02, 10.52, 10.95], [2.35, 6.93, 11.17], [0.93, 0.8, 11.17], [4.24, 11.74, 11.6], [5.61, 5.61, 11.6], [3.31, 1.99, 11.88], [6.53, 8.12, 11.88], [4.88, 9.61, 12.09], [4.96, 3.48, 12.09], [0.64, 3.15, 12.58], [2.64, 9.28, 12.58], [3.89, 0.68, 12.63], [5.96, 6.81, 12.63], [2.46, 7.18, 13.34], [0.82, 1.05, 13.34], [5.2, 1.28, 13.42], [4.65, 7.41, 13.42], [0.47, 6.33, 13.75], [2.81, 0.2, 13.75], [2.81, 5.1, 13.98], [0.47, 11.23, 13.98], [4.65, 10.15, 14.31], [5.2, 4.02, 14.31], [0.82, 4.25, 14.39], [2.46, 10.38, 14.39], [5.96, 10.75, 15.09], [3.89, 4.62, 15.09], [2.64, 8.28, 15.15], [0.64, 2.15, 15.15], [4.96, 1.82, 15.64], [4.88, 7.95, 15.64], [6.53, 9.43, 15.85], [3.32, 3.3, 15.85], [5.58, 11.97, 16.09], [4.26, 5.84, 16.09], [0.98, 4.53, 16.57], [2.3, 10.66, 16.57], [0.04, 7.07, 16.81], [3.24, 0.94, 16.81], [1.6, 2.42, 17.02], [1.68, 8.55, 17.02], [3.93, 8.22, 17.51], [5.92, 2.09, 17.51], [0.61, 5.74, 17.56], [2.67, 11.87, 17.56], [5.75, 12.24, 18.27], [4.1, 6.12, 18.27], [1.92, 6.35, 18.35], [1.36, 0.22, 18.35], [3.75, 11.4, 18.68], [6.09, 5.27, 18.68], [6.09, 10.16, 18.91], [3.75, 4.04, 18.91], [1.36, 2.96, 19.24], [1.92, 9.09, 19.24], [4.1, 9.32, 19.32], [5.75, 3.19, 19.32], [2.67, 3.56, 20.03], [0.61, 9.69, 20.03], [5.92, 1.09, 20.08], [3.93, 7.22, 20.08], [1.74, 6.93, 20.62], [1.55, 0.82, 20.6], [3.28, 2.23, 20.74], [0.02, 8.38, 20.78], [2.33, 4.76, 21.05], [1.0, 10.92, 20.99], [4.12, 9.54, 21.51], [5.77, 3.39, 21.53], [3.17, 12.08, 21.97], [0.12, 5.97, 21.82], [4.89, 7.42, 21.92], [4.97, 1.33, 22.0], [0.65, 1.16, 22.61], [2.65, 7.21, 22.58], [3.98, 10.77, 22.5], [6.02, 4.65, 22.45], [2.44, 5.15, 23.29], [1.13, 11.33, 23.21], [5.42, 11.41, 22.93], [4.61, 5.28, 22.96], [0.29, 4.34, 23.86], [3.25, 10.43, 23.94], [2.74, 3.05, 23.69], [0.74, 9.3, 23.74], [4.92, 7.91, 24.05], [4.81, 1.55, 24.32], [0.69, 2.04, 24.68], [2.66, 8.18, 24.62], [6.21, 8.66, 24.72], [3.7, 2.64, 24.91], [3.18, 6.09, 25.21], [0.52, 12.15, 25.15], [4.94, 11.7, 25.13], [5.36, 5.7, 25.07], [0.5, 7.4, 25.32], [2.59, 2.05, 25.97], [5.62, 9.67, 25.83], [4.59, 3.75, 25.67], [1.57, 12.16, 43.8], [0.56, 1.95, 43.19], [5.82, 12.16, 41.63], [1.33, 12.16, 40.13], [0.32, 1.95, 39.47], [1.3, 12.16, 37.71], [0.29, 1.95, 37.05], [5.7, 12.16, 35.55], [1.27, 12.16, 34.06], [0.26, 1.95, 33.41], [1.26, 12.14, 31.67], [0.22, 1.91, 30.95], [5.59, 0.5, 29.35], [0.95, 0.01, 27.76], [6.52, 2.04, 26.86], [1.57, 3.99, 43.8], [0.56, 6.03, 43.19], [5.82, 3.99, 41.63], [1.33, 3.99, 40.13], [0.32, 6.03, 39.47], [1.3, 3.99, 37.71], [0.29, 6.03, 37.05], [5.7, 3.99, 35.55], [1.27, 3.99, 34.06], [0.26, 6.03, 33.41], [1.31, 4.03, 31.58], [0.19, 5.98, 30.97], [5.83, 3.74, 29.51], [0.78, 3.97, 27.86], [5.98, 5.78, 27.11], [4.85, 1.95, 43.8], [3.84, 3.99, 43.19], [2.54, 1.95, 41.63], [4.61, 1.95, 40.13], [3.6, 3.99, 39.47], [4.58, 1.95, 37.71], [3.57, 3.99, 37.05], [2.42, 1.95, 35.55], [4.55, 1.95, 34.06], [3.54, 3.99, 33.41], [4.49, 1.97, 31.64], [3.57, 3.96, 30.94], [2.19, 1.32, 29.23], [4.26, 1.98, 27.97], [3.03, 4.06, 28.52], [1.57, 8.07, 43.8], [0.56, 10.12, 43.19], [5.82, 8.08, 41.63], [1.33, 8.07, 40.13], [0.32, 10.12, 39.47], [1.3, 8.07, 37.71], [0.29, 10.12, 37.05], [5.7, 8.07, 35.55], [1.27, 8.07, 34.06], [0.26, 10.12, 33.41], [1.14, 8.06, 31.61], [0.32, 10.18, 30.92], [4.93, 7.77, 29.03], [0.57, 7.99, 27.76], [6.53, 10.17, 28.47], [4.85, 6.03, 43.8], [3.84, 8.07, 43.19], [2.54, 6.04, 41.63], [4.61, 6.03, 40.13], [3.6, 8.07, 39.47], [4.58, 6.03, 37.71], [3.57, 8.07, 37.05], [2.42, 6.03, 35.55], [4.55, 6.03, 34.06], [3.54, 8.07, 33.41], [4.47, 6.02, 31.56], [3.43, 8.14, 30.98], [1.76, 6.57, 29.15], [3.7, 6.18, 27.77], [2.78, 8.43, 26.8], [4.85, 10.11, 43.8], [3.84, 12.16, 43.19], [2.54, 10.12, 41.63], [4.61, 10.12, 40.13], [3.6, 12.16, 39.47], [4.58, 10.12, 37.71], [3.57, 12.16, 37.05], [2.42, 10.11, 35.55], [4.55, 10.12, 34.06], [3.54, 12.16, 33.41], [4.62, 10.1, 31.6], [3.52, 12.13, 30.96], [2.58, 10.17, 29.7], [4.18, 9.97, 28.01], [3.91, 12.0, 26.92]], "relaxed_positions_A": [[1.58, 6.61, 6.76], [1.71, 0.48, 6.76], [0.46, 9.15, 6.6], [2.83, 3.03, 6.61], [1.61, 4.59, 7.34], [1.67, 10.71, 7.34], [3.7, 10.24, 7.56], [6.14, 4.11, 7.56], [0.77, 7.82, 7.45], [2.51, 1.69, 7.46], [5.84, 2.13, 8.32], [4.0, 8.26, 8.32], [1.8, 8.42, 8.63], [1.48, 2.29, 8.63], [3.86, 1.16, 8.26], [5.99, 7.29, 8.25], [6.16, 12.23, 8.99], [3.68, 6.1, 8.99], [1.34, 5.07, 9.5], [1.95, 11.19, 9.5], [4.14, 11.43, 9.31], [5.71, 5.31, 9.31], [2.68, 5.7, 10.2], [0.6, 11.82, 10.2], [5.82, 3.16, 10.13], [4.02, 9.29, 10.14], [1.67, 9.03, 10.71], [1.62, 2.9, 10.71], [3.26, 4.39, 10.96], [0.02, 10.52, 10.95], [2.35, 6.93, 11.17], [0.93, 0.8, 11.17], [4.24, 11.74, 11.6], [5.61, 5.61, 11.6], [3.31, 1.99, 11.88], [6.53, 8.12, 11.88], [4.88, 9.61, 12.09], [4.96, 3.48, 12.09], [0.64, 3.15, 12.58], [2.64, 9.28, 12.58], [3.89, 0.68, 12.63], [5.96, 6.81, 12.63], [2.46, 7.18, 13.34], [0.82, 1.05, 13.34], [5.2, 1.28, 13.42], [4.65, 7.41, 13.42], [0.47, 6.33, 13.75], [2.81, 0.2, 13.75], [2.81, 5.1, 13.98], [0.47, 11.23, 13.98], [4.65, 10.15, 14.31], [5.2, 4.02, 14.31], [0.82, 4.25, 14.39], [2.46, 10.38, 14.39], [5.96, 10.75, 15.09], [3.89, 4.62, 15.09], [2.64, 8.28, 15.15], [0.64, 2.15, 15.15], [4.96, 1.82, 15.64], [4.88, 7.95, 15.64], [6.53, 9.43, 15.85], [3.32, 3.3, 15.85], [5.58, 11.97, 16.09], [4.26, 5.84, 16.09], [0.98, 4.53, 16.57], [2.3, 10.66, 16.57], [0.04, 7.07, 16.81], [3.24, 0.94, 16.81], [1.6, 2.42, 17.02], [1.68, 8.55, 17.02], [3.93, 8.22, 17.51], [5.92, 2.09, 17.51], [0.61, 5.74, 17.56], [2.67, 11.87, 17.56], [5.75, 12.24, 18.27], [4.1, 6.12, 18.27], [1.92, 6.35, 18.35], [1.36, 0.22, 18.35], [3.75, 11.4, 18.68], [6.09, 5.27, 18.68], [6.09, 10.16, 18.91], [3.75, 4.04, 18.91], [1.36, 2.96, 19.24], [1.92, 9.09, 19.24], [4.1, 9.32, 19.32], [5.75, 3.19, 19.32], [2.67, 3.56, 20.03], [0.61, 9.69, 20.03], [5.92, 1.09, 20.08], [3.93, 7.22, 20.08], [1.74, 6.93, 20.61], [1.54, 0.83, 20.59], [3.28, 2.22, 20.73], [0.03, 8.37, 20.77], [2.33, 4.78, 21.04], [1.01, 10.94, 20.98], [4.13, 9.53, 21.48], [5.76, 3.38, 21.5], [3.17, 12.09, 21.93], [0.1, 5.98, 21.74], [4.89, 7.41, 21.88], [4.98, 1.32, 21.97], [0.66, 1.16, 22.57], [2.65, 7.21, 22.54], [4.0, 10.78, 22.46], [6.02, 4.66, 22.41], [2.46, 5.17, 23.26], [1.15, 11.35, 23.16], [5.44, 11.43, 22.87], [4.6, 5.31, 22.92], [0.3, 4.37, 23.81], [3.26, 10.45, 23.9], [2.73, 3.09, 23.63], [0.76, 9.34, 23.69], [4.92, 7.93, 23.99], [4.82, 1.56, 24.25], [0.71, 2.05, 24.63], [2.66, 8.19, 24.55], [6.22, 8.67, 24.64], [3.71, 2.65, 24.84], [3.21, 6.13, 25.14], [0.52, 12.18, 25.07], [4.98, 11.7, 25.05], [5.36, 5.72, 25.0], [0.52, 7.4, 25.23], [2.6, 2.03, 25.88], [5.63, 9.69, 25.75], [4.59, 3.78, 25.6], [1.55, 12.2, 43.76], [0.54, 1.99, 43.15], [5.8, 12.2, 41.59], [1.31, 12.2, 40.09], [0.3, 1.99, 39.42], [1.28, 12.2, 37.66], [0.27, 1.99, 37.01], [5.68, 12.2, 35.51], [1.25, 12.2, 34.02], [0.24, 1.99, 33.36], [1.23, 12.18, 31.62], [0.19, 1.95, 30.9], [5.57, 0.51, 29.31], [0.9, 0.04, 27.69], [6.53, 2.08, 26.78], [1.55, 4.03, 43.76], [0.54, 6.07, 43.15], [5.8, 4.03, 41.59], [1.31, 4.03, 40.09], [0.3, 6.07, 39.42], [1.28, 4.03, 37.66], [0.27, 6.07, 37.01], [5.68, 4.03, 35.51], [1.25, 4.03, 34.02], [0.24, 6.07, 33.36], [1.28, 4.07, 31.51], [0.16, 6.03, 30.92], [5.78, 3.76, 29.45], [0.75, 4.02, 27.81], [5.95, 5.84, 27.04], [4.83, 1.99, 43.76], [3.82, 4.03, 43.15], [2.52, 1.99, 41.59], [4.59, 1.99, 40.09], [3.58, 4.03, 39.42], [4.56, 1.99, 37.66], [3.55, 4.03, 37.01], [2.4, 1.98, 35.51], [4.53, 1.99, 34.02], [3.52, 4.03, 33.36], [4.46, 2.01, 31.59], [3.54, 4.0, 30.89], [2.18, 1.34, 29.16], [4.23, 2.02, 27.89], [3.0, 4.08, 28.43], [1.55, 8.11, 43.76], [0.54, 10.15, 43.15], [5.8, 8.12, 41.59], [1.31, 8.11, 40.09], [0.3, 10.16, 39.42], [1.28, 8.11, 37.66], [0.27, 10.16, 37.01], [5.68, 8.11, 35.51], [1.25, 8.11, 34.02], [0.24, 10.16, 33.36], [1.13, 8.11, 31.55], [0.29, 10.22, 30.85], [4.92, 7.81, 28.98], [0.55, 8.04, 27.68], [6.52, 10.19, 28.38], [4.83, 6.07, 43.76], [3.82, 8.11, 43.15], [2.52, 6.08, 41.59], [4.59, 6.07, 40.09], [3.58, 8.11, 39.42], [4.56, 6.07, 37.66], [3.55, 8.11, 37.01], [2.4, 6.07, 35.51], [4.53, 6.07, 34.02], [3.52, 8.11, 33.36], [4.45, 6.06, 31.5], [3.41, 8.19, 30.93], [1.72, 6.58, 29.07], [3.68, 6.21, 27.71], [2.78, 8.47, 26.71], [4.83, 10.15, 43.76], [3.82, 12.2, 43.15], [2.52, 10.16, 41.59], [4.59, 10.15, 40.09], [3.58, 12.2, 39.42], [4.56, 10.15, 37.66], [3.55, 12.2, 37.01], [2.4, 10.15, 35.51], [4.53, 10.16, 34.02], [3.52, 12.2, 33.36], [4.6, 10.13, 31.54], [3.49, 12.17, 30.9], [2.54, 10.21, 29.63], [4.16, 10.01, 27.95], [4.03, 12.03, 26.84]], "largest_force_eV_per_A": 0.018}, "notes_on_the_results": {"warnings": ["The joined cell has rearranged, moving an atom of O in La₂O₃ by 1.3 Å, and another search could end elsewhere."]}, "run_times": ["structure search with the learned potential PET-MAD and D3 (218 atoms): 532 s on 16 vCPUs (Intel Xeon).", "r²SCAN+rVV10 potentials and edges of a bulk crystal in our DFT code (32 atoms): 26 s on 16 vCPUs (AMD EPYC).", "HSE06 band edges of a bulk crystal in our DFT code (32 atoms): 62 s on 60 vCPUs (AMD EPYC).", "r²SCAN+rVV10 potentials and edges of a bulk crystal in our DFT code (5 atoms): 6 s on 16 vCPUs (AMD EPYC).", "HSE06 band edges of a bulk crystal in our DFT code (5 atoms): 7 s on 16 vCPUs (AMD EPYC).", "r²SCAN+rVV10 relaxation of a slab in our DFT code, 3 runs (128 to 218 atoms): 932 to 5,035 s each on 16 vCPUs (AMD EPYC).", "r²SCAN+rVV10 single point of a slab in our DFT code, 2 runs (128 to 218 atoms): 334 to 1,178 s each on 16 vCPUs (AMD EPYC, Intel Xeon).", "r²SCAN+rVV10 relaxation of a slab in our DFT code (90 atoms): 155 s on 16 vCPUs (AMD EPYC).", "r²SCAN+rVV10 single point of a slab in our DFT code (90 atoms): 62 s on 16 vCPUs (AMD EPYC)."]}